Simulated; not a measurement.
{"reaction": "TaH3Cp2 + Zn(C2H5)2 → TaH2(C2H5)Cp2 + ZnH(C2H5)", "what": "Exchange of ligands in the gas: H on Ta changes places with C2H5 on the Zn of Zn(C2H5)2.", "abbreviations": {"Cp": "cyclopentadienyl, C5H5"}, "about": "One reaction of two uncharged molecules in the gas. The first is a precursor for atomic layer or chemical vapour deposition, a fragment of one or the product of its earlier exchanges, and the other a co-reactant, etchant, by-product or radical that it may meet. Such reactions run where doses overlap, and are only analogues of those on a surface. The reaction was listed by rule, so the same pair may react faster in another way, and its molecules may never have been made. Each is taken as a monomer, though some, such as BH3 and many of Al's, dimerise. Formulas show which atoms are joined, and no multiple bonds.", "method": {"program": "PySCF 2.15.1, in Gaussian basis sets with density fitting. Elements beyond Kr have scalar-relativistic core potentials, and lighter ones no relativity.", "search": "The learned potential OrbMol-v2 searched each molecule's shapes, conformers and spins. It sought the path from random guesses with the bonds half made, and by drawing the free molecules together, and followed each saddle down on both sides. Isomers of one complex are taken to interconvert freely.", "structures": "The lowest few forms of each molecule and the lowest path's saddles were relaxed in ωB97X-D3(BJ), in def2-TZVP with def2-SVP on C and H. So were that path's intermediates, and the reactants' complex and the deepest one where the potential binds them by over 34 kJ/mol, in one whole spin. That functional also gave the harmonic vibrations (by finite differences), the dipoles, the Mayer bond orders and the Hirshfeld charges, whose free atoms are spherical, spin-restricted Hartree–Fock ones.", "energies": "Single points on those structures in def2-TZVPD, with no counterpoise correction. ωB97M-V is the main method, and each molecule has the spin that is lowest in it. Open shells are unrestricted, and so is a singlet saddle, pair's complex or molecule with a partly filled d shell, where ωB97X-D3(BJ) finds that lower. Those states were tested for stability only in that functional, from which the others start. The d⁰ molecules of Cr, Ru and Os were tested too, unless a doubt says otherwise, but are taken as open shells only where all four functionals prefer that by 8 kJ/mol or more, since exact exchange favours it. Other singlet molecules are restricted and untested. r²SCAN has no exact exchange, and usually puts barriers too low. Spin–orbit coupling is left out, but for the levels of free O, OH and halogen atoms, which are from separate first-order PBE0 runs in our DFT code.", "thermal_terms": "Ideal gases at 1 bar, of rigid rotors with unscaled harmonic vibrations, each in one conformer. The entropy of modes under about 100 cm⁻¹ is damped by Grimme's formula. All the methods share these terms.", "rates": "Transition-state theory from the free reactants over each saddle, with Eckart's tunnelling. That is in series with their meeting, as hard spheres 5 Å across, and with the products' parting, by detailed balance with such a meeting (or for a single product, with its falling apart at kT/h). They're forward rates, in the limit of high pressure, with any complex in a steady state. An error of 10 kJ/mol changes one eightfold at 300 °C. The shared entropies' error can be tenfold too, and isn't in the spread."}, "known_errors": ["Against measurements on small molecules, ωB97M-V missed three of our five marks. Its reaction enthalpies are off by 7 kJ/mol on average (8%) in 27 cases with no transition metal, which passed, and by 20 (24%) in 14 with one, which missed. Its 16 rates of abstraction are off threefold on average, which passed. Its 12 other rates are off twentyfold, and their changes between like cases by 106%, which missed. The worst are its only two of transition metals: Ti(NMe2)4 with NH3 is ten million times too slow, for no known reason, and Fe(CO)4 with H2, which changes spin, 20,000 times too fast. Its 20 activation energies are off by 7 kJ/mol (42%), which missed. In that order CCSD(T), which lacks that Ti case, is off by 6%, 16%, elevenfold, eightfold and 21%. Four more cases have no calculated rate. Nearly all the rates are of silanes and germanes, and none is of Mo, W, Ru, Rh or Ir, nor of an exchange between centres, a silylation, an addition to an oxo or a transfer of O.", "In 47 random cases with a rate, most of them small, a separate search from other random starts gave one over ten times higher in 1 (2%), by 300,000 times, and over ten times lower in 2.", "DFT refines only the potential's lowest saddle for a stage, unless that fails. "], "molecules": {"TaH3Cp2": {"spin": "singlet", "reacting_bonds": ["Ta–H 1.77 Å, order 0.92"], "charges_e": ["Ta +0.25"], "dipole_D": 2.84, "symmetry_number": 2}, "Zn(C2H5)2": {"spin": "singlet", "reacting_bonds": ["Zn–C 1.96 Å, order 0.97"], "charges_e": ["Zn +0.48"], "dipole_D": 0.13, "symmetry_number": 2}, "TaH2(C2H5)Cp2": {"spin": "singlet", "reacting_bonds": ["Ta–C 2.29 Å, order 0.98"], "charges_e": ["Ta +0.33"], "dipole_D": 2.75, "symmetry_number": 1}, "ZnH(C2H5)": {"spin": "singlet", "reacting_bonds": ["Zn–H 1.54 Å, order 0.94"], "charges_e": ["Zn +0.41"], "dipole_D": 0.54, "symmetry_number": 1}}, "reaction_enthalpy_at_298_K_kJ_mol": {"ωB97M-V": 38.9, "PW6B95-D3(BJ)": 38.6, "PBE0-D3(BJ)": 44.9, "r²SCAN-D4": 43.5, "range": "6.3 kJ/mol, 15% of their mean size", "signs": "agree"}, "of_which_zero_point_kJ_mol": 1.2, "reaction_entropy_at_298_K_J_mol_K": -20.5, "ωB97M-V_reaction_free_energy_at_1_bar_kJ_mol": {"100 °C": 45.9, "200 °C": 46.9, "300 °C": 47.6, "400 °C": 48.3}, "paths": [{"whole_spin": "singlet", "tries": 248, "path": "The lowest found. A lower one may exist.", "stages": [{"saddle_between": "the reactants' complex and an intermediate with both the old and the new bonds, by descents in DFT", "imaginary_mode_cm-1": "64i", "enthalpy_over_the_free_reactants_at_298_K_kJ_mol": {"ωB97M-V": 86.5, "PW6B95-D3(BJ)": 69.3, "PBE0-D3(BJ)": 84.2, "r²SCAN-D4": 75.9, "range": "17.2 kJ/mol, 22% of their mean size", "signs": "agree"}, "of_which_zero_point_kJ_mol": 8.8, "entropy_at_298_K_J_mol_K": -199.6, "parting": ["Ta–H 1.85 Å, order 0.50", "Zn–C 2.34 Å, order 0.28"], "forming": ["Ta–C 2.42 Å, order 0.74", "Zn–H 1.72 Å, order 0.44"], "other_bonds_between_the_two": ["Ta–Zn 2.68 Å, order 0.31", "H–Zn 1.75 Å, order 0.45"], "charge_on_the_first_reactants_atoms_e": 0.0, "structure_Å": "Ta 0.00 0.00 0.00; C -2.03 1.45 0.39; H -2.76 1.56 -0.40; C -2.05 0.49 1.43; H -2.82 -0.26 1.59; C -0.89 0.66 2.22; H -0.63 0.09 3.11; C -0.18 1.78 1.71; H 0.74 2.18 2.13; C -0.85 2.24 0.55; H -0.55 3.07 -0.08; C -2.49 -1.22 -0.89; H -3.46 -0.77 -0.73; C -1.85 -2.12 -0.03; H -2.25 -2.54 0.89; C -0.53 -2.37 -0.54; H 0.17 -3.11 -0.15; C -0.40 -1.66 -1.76; H 0.43 -1.71 -2.45; C -1.56 -0.85 -1.90; H -1.75 -0.17 -2.73; H 1.44 -0.79 -0.85; H 0.83 -1.00 1.30; H 0.41 0.96 -1.41; Zn 2.41 -1.03 0.54; C 2.05 1.27 0.22; H 2.59 1.20 1.20; H 1.65 2.28 0.24; C 3.08 1.25 -0.92; H 3.65 0.30 -1.01; H 2.58 1.39 -1.89; H 3.83 2.05 -0.80; C 4.15 -1.72 1.14; H 4.68 -2.14 0.28; H 3.99 -2.56 1.84; C 5.02 -0.64 1.82; H 5.21 0.21 1.14; H 6.00 -1.03 2.13; H 4.54 -0.23 2.72"}], "lowest_complexes_found": [{"what": "the reactants' complex", "enthalpy_over_the_free_reactants_at_298_K_kJ_mol": {"ωB97M-V": -49.3, "PW6B95-D3(BJ)": -51.4, "PBE0-D3(BJ)": -50.6, "r²SCAN-D4": -49.4, "range": "2.1 kJ/mol, 4% of their mean size", "signs": "agree"}, "entropy_at_298_K_J_mol_K": -191.3, "parting": ["Ta–H 1.79 Å, order 0.74", "Zn–C 2.01 Å, order 0.94"], "forming": ["Ta–C 4.22 Å, order 0.00", "Zn–H 1.94 Å, order 0.21"], "other_bonds_between_the_two": ["Ta–Zn 3.09 Å, order 0.23", "H–Zn 1.94 Å, order 0.22"], "charge_on_the_first_reactants_atoms_e": 0.28}]}], "rates": {"°C": [100, 200, 300, 400], "log10_rate_constant_cm3_per_molecule_and_s": {"ωB97M-V": [-29.0, -26.3, -24.5, -23.3], "PW6B95-D3(BJ)": [-26.6, -24.4, -23.0, -21.9], "PBE0-D3(BJ)": [-28.7, -26.1, -24.3, -23.1], "r²SCAN-D4": [-27.5, -25.1, -23.6, -22.4], "range": [2.4, 1.9, 1.5, 1.4]}, "ωB97M-V_log10_chance_per_collision": [-19.4, -16.7, -15.0, -13.8], "ωB97M-V_limited_at_300_°C_by": "a saddle", "ωB97M-V_tunnelling_factor_at_the_highest_saddle": [1.0, 1.0, 1.0, 1.0]}, "doubts": ["Some of these results are doubtful; see the notes after them."], "notes_on_the_results": {"doubts": ["On the potential the singlet saddle's descent towards the products stops in a strained form, about 77 kJ/mol over them. The way between the two wasn't sought, so the barrier may be higher.", "In DFT the singlet path stops at an intermediate, and the rest of the way wasn't followed, so a higher saddle may have been missed."]}, "run_times": ["search over shapes, conformers and spins, with the learned potential OrbMol-v2, 3 runs (9 to 24 atoms): 17 to 188 s each on 4 vCPUs (AMD EPYC).", "ωB97X-D3(BJ) relaxations and vibrations, and single points in four functionals, in PySCF, 2 runs (15 to 24 atoms): 303 to 2,384 s each on 8 vCPUs (AMD EPYC).", "search over shapes, conformers and spins, with the learned potential OrbMol-v2 (30 atoms): 229 s on 16 vCPUs (AMD EPYC).", "ωB97X-D3(BJ) relaxations and vibrations, and single points in four functionals, in PySCF (30 atoms): 2,711 s on 16 vCPUs (AMD EPYC).", "ωB97X-D3(BJ) relaxations and vibrations, and single points in four functionals, in PySCF (9 atoms): 127 s on 4 vCPUs (AMD EPYC).", "search for a reaction's path, with the learned potential OrbMol-v2, 2 runs (39 atoms): 3,300 to 4,300 s each on 16 vCPUs (AMD EPYC).", "ωB97X-D3(BJ) saddle search and vibrations, and single points in four functionals, in PySCF (39 atoms): 37,385 s on 16 vCPUs (Intel Xeon).", "ωB97X-D3(BJ) relaxation of a complex, its vibrations, and single points in four functionals, in PySCF (39 atoms): 15,248 s on 16 vCPUs (AMD EPYC)."]}